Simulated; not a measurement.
{"material": "P6/mmm TaB₂(10-12) on R3m InGaZnO₄(11-20)", "family": "metals on semiconductors and insulators", "design": {"substrate": "InGaZnO4", "film": "TaB2", "fit": 1}, "method": "One abrupt interface between two stoichiometric slabs in vacuum, at 0 K, with the film strained to the substrate. Indices are on the axes of each space group's standard setting. Each crystal was relaxed beforehand in r²SCAN+rVV10 in VASP. The learned potential PET-MAD ranked its faces and endings, and with D3 chose the arrangement, and but for magnetic metals and some other magnets set the film's thinning and inner displacements and each slab's far face, which DFT holds as they are. r²SCAN+rVV10 in our DFT code (PAW, 480 eV, dipole correction) relaxed up to 6 Å on each side of the interface, and the same atoms of each slab alone, for up to three pairs of endings. The values are those of the pair with the highest work of separation less the cost of its two cuts, which is the potential's less what the bare slabs gain in DFT. Band edges are those of the unstrained bulk crystals in HSE06, plus any spin–orbit shift from r²SCAN in VASP, lined up by the atoms' potentials in each slab's middle, and followed to the interface along any field there.", "check_against_measurements": {"summary": "The barriers were compared with published measurements on 249 pairs, whatever face was measured and with a pair's two barriers related by its measured gap, and were 0.45 eV off for electrons and 0.53 for holes (root mean square), with the largest misses on wide gaps. Their differences between two substrates under one metal beat predicting none, though for electrons only narrowly without the gaps of over 5 eV, but those between two metals on one substrate didn't: they were 0.44 eV off against 0.38, though 70% of those measured at 0.2 eV or more had the right sign. The works were compared with those of 62 pairs, mostly from liquid drops on ceramics or glass and then raised by 28% (the median by which the solid metals' calculated surface energies exceed their liquids' measured surface tensions), and were 0.76 J/m² too high on average, most of all on nitrides, SiC and diamond, and their differences were worse than predicting none (1.04 against 0.54 J/m²). The dipole is unchecked. Where two metals' barriers were calculated to differ by 0.65 eV or more, the measured difference was typically a third of that, so a ranking of metals is the calculation's, and may not hold in real contacts. The 25 electron barriers that were calculated at 0.6 eV or less, with 1.5 eV or more for holes, were 0.5 eV too low on average. About a fifth of the library was added after this comparison: most of its magnets, ordered alloys and semimetals, every crystal of over 24 atoms, and those with Pr, Nd or a noble gas. Eleven electron barriers with those metals, seven of them Cr's, were then 0.77 eV off, or 0.43 without Cr on BN, which was 2.2 eV too low. Three more were stopped unfinished.", "properties": {"electron barrier": {"bar": "missed, with an error in a change of substrate of 0.63 eV, against a bar of 0.40 and 1.31 for predicting no change", "least_change_taken_as_resolved": "0.65 eV"}, "hole barrier": {"bar": "missed, with an error in a change of substrate of 0.80 eV, against a bar of 0.40 and 1.71 for predicting no change", "least_change_taken_as_resolved": "0.8 eV"}}, "failed": {"a barrier's change between two metals on one substrate": "an error of 0.44 eV, against a bar of 0.40 and 0.38 for predicting no change", "work of separation": "an error in a change of 1.04 J/m², against a bar of 0.45 and 0.54 for predicting no change"}}, "known_limit": "Against measurements of liquid metals on crystals with a gap, this method's works of separation did worse than predicting no change. They are those of ideal, clean faces, and can be many times the measured ones, above all on diamond, SiC and nitrides. Our DFT code often warns that a k-mesh, which is shifted off Γ, lacks the crystal's symmetry. For 107 bulk crystals with that warning, the HSE06 gaps were within 0.1 eV of VASP's. Its effect on the slabs is untested.", "warnings": ["InGaZnO₄ is a small ordered cell, which stands for a crystal whose mixed atoms are usually disordered. Its gap and band edges may differ from a random one's by a few tenths of an eV.", "Nothing tests how far the two crystals would react in time, or whether this interface could be grown. Other faces, endings or oxygen contents can give very different values."], "caution": "Some of these results are doubtful; see the notes after them.", "substrate": {"formula": "InGaZnO4", "space_group": "R3m", "lattice_lengths_A": [3.31, 3.31, 25.721], "face": "(11-20)", "cells_in_the_ending": 1, "outer_planes_before_relaxing": "InGaZnO₄, InGaZnO₄ at 1.7 Å", "on_the_relaxed_bare_face": "each element's outermost atom lies at a depth of 0.0 Å for O, 0.3 Å for In, 0.3 Å for Ga and 0.4 Å for Zn", "hse06_gap_eV": 2.99, "r2scan_rvv10_gap_without_spin_orbit_coupling_eV": 1.71, "spin_orbit_coupling_included": true, "bare_ionisation_energy_eV": 7.15, "bare_electron_affinity_eV": 4.16}, "film": {"formula": "TaB2", "space_group": "P6/mmm", "lattice_lengths_A": [3.082, 3.082, 3.31], "face": "(10-12)", "cells_in_the_ending": 1, "outer_planes_before_relaxing": "Ta, B at 0.5 Å, B at 0.9 Å, Ta at 1.4 Å", "on_the_relaxed_bare_face": "each element's outermost atom lies at a depth of 0.0 Å for Ta and 0.3 Å for B", "note": "The lattice lengths are the unstrained crystal's, and the bare levels the strained film's.", "bare_work_function_eV": 3.99}, "fit": "5 cells of TaB₂(10-12) on 2 of InGaZnO₄(11-20), with [14-5-3] along [1-10-1], in 98.3 Å² and 274 atoms; the film is strained by +3.3% and −1.7% in the plane and −0.5% along its normal", "values": {"electron_barrier_eV": 0.14, "hole_barrier_eV": 2.85, "work_of_separation_J_per_m2": 2.42, "shortest_distance_across_A": 1.92, "interface_dipole_eV": -0.31}, "standard_errors": {"electron_barrier_eV": 0.2, "hole_barrier_eV": 0.2, "interface_dipole_eV": 0.2}, "definitions": {"electron_barrier_eV": "The substrate's conduction edge less the Fermi level.", "hole_barrier_eV": "The Fermi level less the substrate's valence edge.", "work_of_separation_J_per_m2": "The energy to part the interface into two relaxed slabs, with the film still strained.", "shortest_distance_across_A": "The shortest distance between an atom of the substrate and one of the film.", "interface_dipole_eV": "How far joining raises the film's levels against the substrate's, from where a common vacuum level puts them.", "standard_errors": "Rough allowances for tied endings, a field in a slab, charge in r²SCAN's bands or a semimetal's gap on the k-mesh. They aren't statistical, and leave out the method's own error."}, "search": ["the learned potential PET-MAD, with D3's dispersion, relaxed 32 placings of 2 pairs of endings, and has a work of separation of 2.47 J/m² for this one", "InGaZnO₄ ends, before relaxing and in one cell of its face, in InGaZnO₄, InGaZnO₄ at 1.7 Å", "TaB₂ ends, before relaxing and in one cell of its face, in Ta, B at 0.5 Å, B at 0.9 Å, Ta at 1.4 Å"], "other_endings": ["in the same DFT with TaB₂ ending in B, B at 0.5 Å, Ta at 0.9 Å, B at 1.4 Å, which ranks 0.64 J/m² behind: electron barrier −0.04 eV, hole barrier 3.03 eV, dipole +0.90 eV and work of separation 1.75 J/m², with a bare work function of 5.02 eV for TaB₂ and B–O nearest across (its joined cell's furthest atom, of O, moved 1.26 Å; less sure, for charge in r²SCAN's own bands, a negative barrier and a rearranged joined cell)"], "bonding": "shortest distance across 1.92 Å (Ta–O, the film's atom first); contacts within 1.17 times their covalent radii and 0.7 Å of both atoms' shortest: Ta–O 7.1 per nm² at 1.92–2.73 Å, B–Ga 1.0 per nm² at 2.24 Å, B–In 1.0 per nm² at 2.52 Å, Ta–In 1.0 per nm² at 2.74 Å, Ta–Ga 2.0 per nm² at 2.75–3.27 Å, Ta–Zn 1.0 per nm² at 2.91 Å", "structure": {"cell_A": [[1.911, 8.574, 0.0], [-11.466, 0.0, 0.0], [0.0, 0.0, 43.2]], "symbols": "Zn In Ga O O O O Zn In Ga O O O O Zn In Ga O O O O Zn In Ga O O O O Zn In Ga O O O O Zn In Ga O O O O Zn In Ga O O O O Zn In Ga O O O O Zn In Ga O O O O Zn In Ga O O O O Zn In Ga O O O O Zn In Ga O O O O Zn In Ga O O O O Zn In Ga O O O O Zn In Ga O O O O Zn In Ga O O O O Zn In Ga O O O O Zn In Ga O O O O Zn In Ga O O O O Zn In Ga O O O O Zn In Ga O O O O Zn In Ga O O O O B B Ta B B Ta B B Ta B B Ta B B Ta B B Ta B B Ta B B Ta B B Ta B B Ta B B Ta B B Ta B B Ta B B Ta B B Ta B B Ta B B Ta B B Ta B B Ta B B Ta B B Ta B B Ta B B Ta B B Ta B B Ta B B Ta B B Ta B B Ta B B Ta B B Ta B B Ta B B Ta B B Ta B B Ta B B Ta B B Ta B B Ta B B Ta B B Ta B B Ta", "substrate_atoms": 154, "positions_from_the_learned_potential_A": [[-11.1, 0.28, 7.52], [-3.8, 3.44, 7.4], [-2.1, 6.02, 7.42], [-3.95, 5.73, 7.29], [-1.9, 7.83, 7.18], [-1.84, 4.18, 7.15], [0.31, 2.14, 7.26], [-0.9, 8.57, 8.8], [-0.93, 3.05, 8.82], [0.92, 6.09, 8.9], [-0.96, 6.1, 8.96], [1.03, 8.07, 8.78], [-4.85, 4.14, 9.13], [-2.82, 2.0, 8.82], [-9.53, 8.55, 10.57], [-3.82, 2.96, 10.57], [-1.92, 6.05, 10.58], [-3.82, 6.18, 10.56], [-1.86, 8.07, 10.51], [-1.95, 4.1, 10.54], [-0.02, 1.94, 10.55], [-2.87, 0.01, 12.2], [-0.96, 3.03, 12.2], [0.96, 6.06, 12.2], [-0.96, 6.07, 12.2], [0.96, 8.02, 12.2], [-4.78, 4.11, 12.2], [-2.87, 1.97, 12.2], [-0.0, 0.01, 13.86], [-3.82, 3.03, 13.86], [-1.91, 6.06, 13.86], [-3.82, 6.07, 13.86], [-1.91, 8.02, 13.86], [-1.91, 4.11, 13.86], [0.0, 1.97, 13.86], [-2.87, 0.01, 15.51], [-0.96, 3.03, 15.51], [0.96, 6.06, 15.51], [-0.96, 6.07, 15.51], [0.96, 8.02, 15.51], [-4.78, 4.11, 15.51], [-2.87, 1.97, 15.51], [-0.0, 0.01, 17.17], [-3.82, 3.03, 17.17], [-1.91, 6.06, 17.17], [-3.82, 6.07, 17.17], [-1.91, 8.02, 17.17], [-1.91, 4.11, 17.17], [0.0, 1.97, 17.17], [-2.87, 0.01, 18.82], [-0.96, 3.03, 18.82], [0.96, 6.06, 18.82], [-0.96, 6.07, 18.82], [0.96, 8.02, 18.82], [-4.78, 4.11, 18.82], [-2.87, 1.97, 18.82], [-9.52, 8.52, 20.44], [-3.82, 3.05, 20.47], [-1.92, 6.03, 20.49], [-3.83, 6.09, 20.51], [-1.91, 7.99, 20.51], [-1.9, 4.1, 20.5], [0.02, 1.91, 20.48], [-0.97, 8.48, 22.17], [-1.01, 2.83, 22.07], [0.92, 6.08, 22.02], [-1.03, 6.18, 22.27], [0.96, 8.01, 22.12], [-4.65, 4.11, 22.25], [-2.9, 1.86, 22.07], [-9.5, 8.1, 23.8], [-3.83, 2.81, 23.84], [-1.75, 5.54, 23.9], [-3.7, 6.16, 23.92], [-1.15, 8.56, 24.27], [-1.91, 3.78, 23.67], [-0.37, 1.56, 24.24], [-5.37, 0.28, 7.52], [-9.53, 3.44, 7.4], [-7.84, 6.02, 7.42], [-9.68, 5.73, 7.29], [-7.63, 7.83, 7.18], [-7.58, 4.18, 7.15], [-5.42, 2.14, 7.26], [-6.64, 8.57, 8.8], [-6.66, 3.05, 8.82], [-4.81, 6.09, 8.9], [-6.7, 6.1, 8.96], [-4.71, 8.07, 8.78], [0.88, 4.14, 9.13], [-8.55, 2.0, 8.82], [-3.8, 8.55, 10.57], [-9.55, 2.96, 10.57], [-7.65, 6.05, 10.58], [-9.55, 6.18, 10.56], [-7.6, 8.07, 10.51], [-7.68, 4.1, 10.54], [-5.75, 1.94, 10.55], [-8.6, 0.01, 12.2], [-6.69, 3.03, 12.2], [-4.78, 6.06, 12.2], [-6.69, 6.07, 12.2], [-4.78, 8.02, 12.2], [-10.51, 4.11, 12.2], [-8.6, 1.97, 12.2], [-5.73, 0.01, 13.86], [-9.55, 3.03, 13.86], [-7.64, 6.06, 13.86], [-9.55, 6.07, 13.86], [-7.64, 8.02, 13.86], [-7.64, 4.11, 13.86], [-5.73, 1.97, 13.86], [-8.6, 0.01, 15.51], [-6.69, 3.03, 15.51], [-4.78, 6.06, 15.51], [-6.69, 6.07, 15.51], [-4.78, 8.02, 15.51], [-10.51, 4.11, 15.51], [-8.6, 1.97, 15.51], [-5.73, 0.01, 17.17], [-9.55, 3.03, 17.17], [-7.64, 6.06, 17.17], [-9.55, 6.07, 17.17], [-7.64, 8.02, 17.17], [-7.64, 4.11, 17.17], [-5.73, 1.97, 17.17], [-8.6, 0.01, 18.82], [-6.69, 3.03, 18.82], [-4.78, 6.06, 18.82], [-6.69, 6.07, 18.82], [-4.78, 8.02, 18.82], [-10.51, 4.11, 18.82], [-8.6, 1.97, 18.82], [-3.82, 8.56, 20.51], [-9.54, 3.05, 20.41], [-7.6, 6.05, 20.5], [-9.52, 6.07, 20.43], [-7.61, 8.03, 20.49], [-7.61, 4.11, 20.49], [-5.71, 1.96, 20.43], [-8.58, 0.17, 22.05], [-6.58, 3.02, 22.09], [-4.71, 6.06, 22.19], [-6.59, 6.01, 22.12], [-4.8, 8.04, 22.23], [0.73, 4.12, 21.94], [-8.6, 2.15, 22.13], [-6.32, 0.12, 24.07], [-9.5, 3.63, 23.53], [-7.42, 6.31, 23.81], [-9.26, 5.86, 23.36], [-7.62, 8.16, 23.61], [-7.34, 4.08, 23.81], [-5.61, 1.78, 23.49], [-2.71, 2.24, 36.05], [-3.6, 0.73, 35.81], [-4.84, 2.59, 35.23], [-6.18, 4.6, 35.01], [-7.1, 3.13, 34.55], [-2.28, 1.62, 33.87], [-3.6, 3.6, 33.46], [-4.5, 2.1, 33.0], [-5.81, 4.04, 32.56], [-3.66, 0.84, 32.07], [-2.66, 7.93, 31.61], [-3.21, 3.02, 31.16], [-4.51, 4.98, 30.7], [-5.44, 3.5, 30.24], [-3.31, 0.31, 29.75], [-4.61, 2.26, 29.3], [-5.53, 0.77, 28.83], [-4.15, 4.45, 28.37], [-2.02, 1.24, 27.89], [-6.34, 4.9, 27.44], [-4.23, 1.74, 27.07], [-5.52, 3.62, 26.42], [-6.45, 2.16, 26.15], [-7.64, 4.05, 25.7], [-5.38, 0.53, 36.05], [-4.37, 7.59, 35.81], [-7.52, 0.88, 35.23], [-8.85, 2.88, 35.01], [-9.78, 1.41, 34.55], [-3.04, 8.48, 33.87], [-6.28, 1.88, 33.46], [-7.18, 0.38, 33.0], [-8.48, 2.33, 32.56], [-4.43, 7.69, 32.07], [-5.34, 6.21, 31.61], [-5.88, 1.31, 31.16], [-7.19, 3.26, 30.7], [-8.11, 1.79, 30.24], [-4.07, 7.16, 29.74], [-7.29, 0.54, 29.28], [-6.29, 7.64, 28.81], [-6.84, 2.74, 28.4], [-2.78, 8.11, 27.88], [-9.04, 3.19, 27.43], [-4.99, 8.57, 26.96], [-8.2, 1.89, 26.36], [-9.16, 0.45, 26.13], [-10.52, 2.25, 25.7], [-0.03, 3.96, 36.05], [-0.93, 2.44, 35.81], [-2.16, 4.31, 35.23], [-3.5, 6.31, 35.01], [-4.43, 4.84, 34.55], [0.4, 3.33, 33.87], [-0.93, 5.31, 33.46], [-1.82, 3.81, 33.0], [-3.13, 5.76, 32.56], [-0.99, 2.55, 32.07], [-1.9, 1.07, 31.61], [-0.53, 4.74, 31.16], [-1.84, 6.69, 30.69], [-2.76, 5.22, 30.23], [-0.63, 2.02, 29.75], [-1.93, 3.98, 29.3], [-2.84, 2.49, 28.84], [-1.47, 6.17, 28.37], [-10.8, 2.95, 27.89], [-3.68, 6.62, 27.42], [-1.54, 3.43, 27.07], [-2.82, 5.32, 26.5], [-3.78, 3.88, 26.07], [-4.9, 5.84, 25.62], [-8.82, 5.67, 36.05], [-9.72, 4.16, 35.81], [0.51, 6.02, 35.23], [-0.82, 8.02, 35.01], [-1.75, 6.56, 34.55], [-8.39, 5.05, 33.87], [-9.72, 7.03, 33.46], [0.85, 5.53, 33.0], [-0.46, 7.47, 32.56], [-9.78, 4.26, 32.07], [-10.69, 2.78, 31.61], [-9.32, 6.45, 31.16], [0.84, 8.4, 30.7], [-0.09, 6.93, 30.23], [-9.42, 3.74, 29.75], [0.75, 5.69, 29.29], [-0.16, 4.21, 28.83], [1.19, 7.87, 28.38], [-8.13, 4.67, 27.91], [-1.02, 8.33, 27.45], [1.13, 5.13, 27.04], [-0.13, 7.04, 26.49], [-1.09, 5.63, 26.0], [-2.27, 7.58, 25.66], [-6.15, 7.38, 36.05], [-7.04, 5.87, 35.81], [-8.28, 7.74, 35.23], [-0.06, 1.17, 35.01], [0.92, 8.27, 34.55], [-5.72, 6.76, 33.87], [-8.96, 0.17, 33.46], [-7.94, 7.24, 33.0], [-11.16, 0.62, 32.56], [-7.1, 5.98, 32.07], [-8.02, 4.5, 31.61], [-6.65, 8.17, 31.16], [-9.87, 1.54, 30.7], [-10.78, 0.07, 30.23], [-6.74, 5.46, 29.75], [-8.04, 7.4, 29.28], [-8.95, 5.92, 28.82], [-9.51, 1.02, 28.4], [-5.45, 6.39, 27.86], [-0.26, 1.45, 27.47], [-7.66, 6.82, 26.98], [-10.84, 0.15, 26.52], [1.55, 7.33, 26.03], [-1.63, 0.64, 25.62]], "relaxed_positions_A": [[-11.1, 0.28, 7.52], [-3.8, 3.44, 7.4], [-2.1, 6.02, 7.42], [-3.95, 5.73, 7.29], [-1.9, 7.83, 7.18], [-1.84, 4.18, 7.15], [0.31, 2.14, 7.26], [-0.9, 8.57, 8.8], [-0.93, 3.05, 8.82], [0.92, 6.09, 8.9], [-0.96, 6.1, 8.96], [1.03, 8.07, 8.78], [-4.85, 4.14, 9.13], [-2.82, 2.0, 8.82], [-9.53, 8.55, 10.57], [-3.82, 2.96, 10.57], [-1.92, 6.05, 10.58], [-3.82, 6.18, 10.56], [-1.86, 8.07, 10.51], [-1.95, 4.1, 10.54], [-0.02, 1.94, 10.55], [-2.87, 0.01, 12.2], [-0.96, 3.03, 12.2], [0.96, 6.06, 12.2], [-0.96, 6.07, 12.2], [0.96, 8.02, 12.2], [-4.78, 4.11, 12.2], [-2.87, 1.97, 12.2], [0.0, 0.01, 13.86], [-3.82, 3.03, 13.86], [-1.91, 6.06, 13.86], [-3.82, 6.07, 13.86], [-1.91, 8.02, 13.86], [-1.91, 4.11, 13.86], [0.0, 1.97, 13.86], [-2.87, 0.01, 15.51], [-0.96, 3.03, 15.51], [0.96, 6.06, 15.51], [-0.96, 6.07, 15.51], [0.96, 8.02, 15.51], [-4.78, 4.11, 15.51], [-2.87, 1.97, 15.51], [0.0, 0.01, 17.17], [-3.82, 3.03, 17.17], [-1.91, 6.06, 17.17], [-3.82, 6.07, 17.17], [-1.91, 8.02, 17.17], [-1.91, 4.11, 17.17], [0.0, 1.97, 17.17], [-2.87, 0.01, 18.82], [-0.96, 3.03, 18.82], [0.96, 6.06, 18.82], [-0.96, 6.07, 18.82], [0.96, 8.02, 18.82], [-4.78, 4.11, 18.82], [-2.87, 1.97, 18.82], [-9.51, 8.54, 20.43], [-3.82, 3.04, 20.48], [-1.93, 6.03, 20.49], [-3.83, 6.08, 20.5], [-1.92, 7.99, 20.49], [-1.9, 4.1, 20.49], [0.02, 1.92, 20.47], [-0.99, 8.49, 22.18], [-1.0, 2.81, 22.09], [0.93, 6.08, 22.02], [-1.03, 6.2, 22.24], [0.95, 8.01, 22.07], [-4.68, 4.09, 22.23], [-2.9, 1.85, 22.05], [-9.46, 8.13, 23.7], [-3.84, 2.79, 23.82], [-1.78, 5.54, 23.87], [-3.72, 6.13, 23.89], [-1.13, 8.62, 24.27], [-1.92, 3.76, 23.67], [-0.38, 1.53, 24.21], [-5.37, 0.28, 7.52], [-9.53, 3.44, 7.4], [-7.84, 6.02, 7.42], [-9.68, 5.73, 7.29], [-7.63, 7.83, 7.18], [-7.58, 4.18, 7.15], [-5.42, 2.14, 7.26], [-6.64, 8.57, 8.8], [-6.66, 3.05, 8.82], [-4.81, 6.09, 8.9], [-6.7, 6.1, 8.96], [-4.71, 8.07, 8.78], [0.88, 4.14, 9.13], [-8.55, 2.0, 8.82], [-3.8, 8.55, 10.57], [-9.55, 2.96, 10.57], [-7.65, 6.05, 10.58], [-9.55, 6.18, 10.56], [-7.6, 8.07, 10.51], [-7.68, 4.1, 10.54], [-5.75, 1.94, 10.55], [-8.6, 0.01, 12.2], [-6.69, 3.03, 12.2], [-4.78, 6.06, 12.2], [-6.69, 6.07, 12.2], [-4.78, 8.02, 12.2], [-10.51, 4.11, 12.2], [-8.6, 1.97, 12.2], [-5.73, 0.01, 13.86], [-9.55, 3.03, 13.86], [-7.64, 6.06, 13.86], [-9.55, 6.07, 13.86], [-7.64, 8.02, 13.86], [-7.64, 4.11, 13.86], [-5.73, 1.97, 13.86], [-8.6, 0.01, 15.51], [-6.69, 3.03, 15.51], [-4.78, 6.06, 15.51], [-6.69, 6.07, 15.51], [-4.78, 8.02, 15.51], [-10.51, 4.11, 15.51], [-8.6, 1.97, 15.51], [-5.73, 0.01, 17.17], [-9.55, 3.03, 17.17], [-7.64, 6.06, 17.17], [-9.55, 6.07, 17.17], [-7.64, 8.02, 17.17], [-7.64, 4.11, 17.17], [-5.73, 1.97, 17.17], [-8.6, 0.01, 18.82], [-6.69, 3.03, 18.82], [-4.78, 6.06, 18.82], [-6.69, 6.07, 18.82], [-4.78, 8.02, 18.82], [-10.51, 4.11, 18.82], [-8.6, 1.97, 18.82], [-3.83, 8.56, 20.54], [-9.54, 3.05, 20.42], [-7.6, 6.05, 20.51], [-9.52, 6.07, 20.41], [-7.61, 8.02, 20.48], [-7.62, 4.1, 20.48], [-5.71, 1.96, 20.41], [-8.58, 0.16, 22.06], [-6.6, 2.98, 22.1], [-4.73, 6.06, 22.18], [-6.6, 6.02, 22.11], [-4.79, 8.02, 22.24], [0.73, 4.13, 21.93], [-8.62, 2.13, 22.13], [-6.39, 0.13, 24.12], [-9.54, 3.65, 23.57], [-7.38, 6.29, 23.84], [-9.27, 5.91, 23.38], [-7.57, 8.15, 23.66], [-7.4, 4.05, 23.77], [-5.59, 1.74, 23.47], [-2.71, 2.27, 36.08], [-3.6, 0.76, 35.83], [-4.84, 2.63, 35.26], [-6.17, 4.63, 35.03], [-7.1, 3.16, 34.57], [-2.28, 1.65, 33.9], [-3.6, 3.63, 33.48], [-4.5, 2.13, 33.02], [-5.81, 4.08, 32.58], [-3.66, 0.87, 32.09], [-2.66, 7.96, 31.63], [-3.2, 3.05, 31.18], [-4.52, 5.0, 30.71], [-5.43, 3.52, 30.26], [-3.31, 0.33, 29.78], [-4.6, 2.28, 29.32], [-5.53, 0.79, 28.85], [-4.16, 4.47, 28.4], [-2.01, 1.25, 27.9], [-6.35, 4.91, 27.45], [-4.23, 1.74, 27.11], [-5.5, 3.62, 26.4], [-6.45, 2.16, 26.18], [-7.62, 4.04, 25.68], [-5.38, 0.56, 36.08], [-4.37, 7.62, 35.83], [-7.51, 0.91, 35.26], [-8.85, 2.91, 35.03], [-9.78, 1.44, 34.57], [-3.04, 8.51, 33.9], [-6.28, 1.92, 33.48], [-7.17, 0.41, 33.02], [-8.48, 2.36, 32.58], [-4.43, 7.73, 32.09], [-5.34, 6.24, 31.63], [-5.88, 1.34, 31.18], [-7.2, 3.29, 30.72], [-8.11, 1.8, 30.27], [-4.07, 7.2, 29.76], [-7.28, 0.56, 29.31], [-6.28, 7.65, 28.83], [-6.83, 2.74, 28.45], [-2.77, 8.11, 27.89], [-9.03, 3.18, 27.43], [-4.98, 8.58, 26.99], [-8.19, 1.88, 26.33], [-9.15, 0.43, 26.15], [-10.5, 2.24, 25.71], [-0.03, 3.99, 36.08], [-0.93, 2.48, 35.83], [-2.16, 4.34, 35.26], [-3.5, 6.34, 35.03], [-4.43, 4.87, 34.57], [0.4, 3.37, 33.9], [-0.93, 5.35, 33.48], [-1.82, 3.84, 33.02], [-3.13, 5.79, 32.58], [-0.99, 2.58, 32.09], [-1.9, 1.1, 31.63], [-0.53, 4.77, 31.18], [-1.84, 6.72, 30.71], [-2.76, 5.24, 30.25], [-0.63, 2.04, 29.79], [-1.92, 3.98, 29.32], [-2.85, 2.51, 28.86], [-1.48, 6.18, 28.41], [-10.79, 2.95, 27.92], [-3.68, 6.62, 27.43], [-1.55, 3.44, 27.11], [-2.79, 5.32, 26.51], [-3.77, 3.88, 26.09], [-4.9, 5.83, 25.63], [-8.82, 5.7, 36.08], [-9.72, 4.19, 35.83], [0.51, 6.06, 35.26], [-0.82, 8.06, 35.03], [-1.75, 6.59, 34.57], [-8.39, 5.08, 33.9], [-9.72, 7.06, 33.48], [0.85, 5.56, 33.02], [-0.46, 7.51, 32.58], [-9.78, 4.3, 32.09], [-10.69, 2.81, 31.63], [-9.32, 6.48, 31.18], [0.83, 8.43, 30.72], [-0.09, 6.95, 30.26], [-9.42, 3.76, 29.79], [0.75, 5.69, 29.31], [-0.17, 4.23, 28.84], [1.19, 7.88, 28.42], [-8.12, 4.67, 27.92], [-1.02, 8.34, 27.47], [1.13, 5.13, 27.06], [-0.12, 7.03, 26.49], [-1.09, 5.62, 26.0], [-2.23, 7.56, 25.68], [-6.14, 7.42, 36.08], [-7.04, 5.91, 35.83], [-8.28, 7.77, 35.26], [-0.06, 1.2, 35.03], [0.92, 8.3, 34.57], [-5.72, 6.8, 33.9], [-8.95, 0.2, 33.48], [-7.94, 7.27, 33.02], [-11.16, 0.65, 32.58], [-7.1, 6.01, 32.09], [-8.01, 4.53, 31.63], [-6.64, 8.2, 31.18], [-9.87, 1.57, 30.71], [-10.79, 0.09, 30.26], [-6.73, 5.48, 29.78], [-8.04, 7.41, 29.32], [-8.96, 5.94, 28.84], [-9.49, 1.02, 28.44], [-5.44, 6.4, 27.88], [-0.26, 1.46, 27.48], [-7.66, 6.83, 27.04], [-10.84, 0.14, 26.51], [1.56, 7.32, 26.09], [-1.59, 0.62, 25.64]], "largest_force_eV_per_A": 0.057}, "notes_on_the_results": {"warnings": ["The Fermi level has reached r²SCAN's own conduction band, whose carriers hold it back, so the barriers are less sure. The edges are read just behind the relaxed atoms.", "The crystals have begun to react or mix, and the values include that. These atoms have lost at least half of their shortest bonds to their own crystal, and are bonded to the other: 1 O of InGaZnO₄ (from Zn to Ta) and 1 O of InGaZnO₄ (from In to Ta)."]}, "run_times": ["structure search with the learned potential PET-MAD and D3 (274 atoms): 645 s on 16 vCPUs (Intel Xeon).", "r²SCAN+rVV10 potentials and edges of a bulk crystal in our DFT code (7 atoms): 7 s on 16 vCPUs (AMD EPYC).", "HSE06 band edges of a bulk crystal in our DFT code (7 atoms): 10 s on 16 vCPUs (AMD EPYC).", "r²SCAN+rVV10 relaxation of a slab in our DFT code, 5 runs (120 to 274 atoms): 90 to 628 s each on 16 vCPUs (AMD EPYC).", "r²SCAN+rVV10 single point of a slab in our DFT code, 2 runs (274 atoms): 307 to 393 s each on 60 vCPUs (AMD EPYC, Intel Xeon).", "r²SCAN+rVV10 single point of a slab in our DFT code, 3 runs (120 to 154 atoms): 60 to 251 s each on 16 vCPUs (AMD EPYC)."]}